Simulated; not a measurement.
{"formula": "Ca2Sb2O5", "space_group": "Pnma", "property": "Bader charges", "method": {"name": "r²SCAN, with Bader's analysis of the density", "program": "our DFT code", "known_error": "In our tests on over 100 crystals, our DFT code's and VASP's mean charges of an element differed by 0.01 e in the median, and by about 0.3 e at most, in perchlorates, where our DFT code's match a calculation with all the electrons."}, "notes": ["Sites are numbered by element in the order of the structure's list, and are given only where an element's atoms differ by 0.05 e or more.", "A Bader charge is not an oxidation state: in a salt it's usually smaller, and in an alloy it also counts how the atoms share the space.", "Our own script averages the atoms' charges, and gives any maximum of the density on a bond between two like atoms of a non-metal or metalloid to those atoms.", "The values leave out spin–orbit coupling.", "The remaining notes are on the crystal's structure and ground state.", "The gap in r²SCAN is typically 20 to 30% too narrow, by our tests."], "values": {"mean_charges_e": {"Ca": 1.63, "Sb": 1.79, "O": -1.37}, "charges_of_unlike_sites_e": {"O1": -1.33, "O2": -1.38, "O3": -1.38}, "mean_basin_volumes_Å3": {"Ca": 12.4, "Sb": 20.7, "O": 16.2}}, "structure": {"cell": {"a": 14.02, "b": 5.799, "c": 7.245}, "sites": [["Ca", "4c", 0.0532, 0.25, 0.1239], ["Ca", "4c", 0.0635, 0.25, 0.6267], ["Sb", "4c", 0.3154, 0.25, 0.3706], ["Sb", "4c", 0.322, 0.25, 0.8841], ["O", "4c", 0.2667, 0.25, 0.6297], ["O", "8d", 0.0825, 0.5094, 0.3688], ["O", "8d", 0.0885, 0.5098, 0.881]], "relaxed_in": "r²SCAN", "starting_structure": "a guess, made by putting other elements into another crystal's structure, and relaxing or resizing it with learned potentials"}, "ground_state": {"method": "r²SCAN", "program": "our DFT code", "energy_above_hull_meV_per_atom": 0, "magnetic_order": "none"}, "run_times": {"this_property": ["Our DFT code, r²SCAN single point with Bader charges (36 atoms, 64 k-points): 23 s on 16 vCPUs (AMD EPYC)."]}}